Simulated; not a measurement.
{"reaction": "Ir(acac)(cod) + SiH4 → Ir(SiH3)(cod) + Hacac", "what": "Silylation in the gas: the SiH3 of SiH4 takes the place of acac on Ir, and that leaves with its H.", "abbreviations": {"Hacac": "acetylacetone (enol), C5H8O2", "acac": "acetylacetonate, C5H7O2", "cod": "1,5-cyclooctadiene, C8H12"}, "about": "One reaction of two uncharged molecules in the gas. The first is a precursor for atomic layer or chemical vapour deposition, a fragment of one or the product of its earlier exchanges, and the other a co-reactant, etchant, by-product or radical that it may meet. Such reactions run where doses overlap, and are only analogues of those on a surface. The reaction was listed by rule, so the same pair may react faster in another way, and its molecules may never have been made. Each is taken as a monomer, though some, such as BH3 and many of Al's, dimerise. Formulas show which atoms are joined, and no multiple bonds.", "method": {"program": "PySCF 2.15.1, in Gaussian basis sets with density fitting. Elements beyond Kr have scalar-relativistic core potentials, and lighter ones no relativity.", "search": "The learned potential OrbMol-v2 searched each molecule's shapes, conformers and spins. It sought the path from random guesses with the bonds half made, and by drawing the free molecules together, and followed each saddle down on both sides. Isomers of one complex are taken to interconvert freely.", "structures": "The lowest few forms of each molecule and the lowest path's saddles were relaxed in ωB97X-D3(BJ), in def2-TZVP with def2-SVP on C and H. So were that path's intermediates, and the reactants' complex and the deepest one where the potential binds them by over 34 kJ/mol, in one whole spin. That functional also gave the harmonic vibrations (by finite differences), the dipoles, the Mayer bond orders and the Hirshfeld charges, whose free atoms are spherical, spin-restricted Hartree–Fock ones.", "energies": "Single points on those structures in def2-TZVPD, with no counterpoise correction. ωB97M-V is the main method, and each molecule has the spin that is lowest in it. Open shells are unrestricted, and so is a singlet saddle, pair's complex or molecule with a partly filled d shell, where ωB97X-D3(BJ) finds that lower. Those states were tested for stability only in that functional, from which the others start. The d⁰ molecules of Cr, Ru and Os were tested too, unless a doubt says otherwise, but are taken as open shells only where all four functionals prefer that by 8 kJ/mol or more, since exact exchange favours it. Other singlet molecules are restricted and untested. r²SCAN has no exact exchange, and usually puts barriers too low. Spin–orbit coupling is left out, but for the levels of free O, OH and halogen atoms, which are from separate first-order PBE0 runs in our DFT code.", "thermal_terms": "Ideal gases at 1 bar, of rigid rotors with unscaled harmonic vibrations, each in one conformer. The entropy of modes under about 100 cm⁻¹ is damped by Grimme's formula. All the methods share these terms.", "rates": "Transition-state theory from the free reactants over each saddle, with Eckart's tunnelling. That is in series with their meeting, as hard spheres 5 Å across, and with the products' parting, by detailed balance with such a meeting (or for a single product, with its falling apart at kT/h). They're forward rates, in the limit of high pressure, with any complex in a steady state. An error of 10 kJ/mol changes one eightfold at 300 °C. The shared entropies' error can be tenfold too, and isn't in the spread."}, "known_errors": ["Against measurements on small molecules, ωB97M-V missed three of our five marks. Its reaction enthalpies are off by 7 kJ/mol on average (8%) in 27 cases with no transition metal, which passed, and by 20 (24%) in 14 with one, which missed. Its 16 rates of abstraction are off threefold on average, which passed. Its 12 other rates are off twentyfold, and their changes between like cases by 106%, which missed. The worst are its only two of transition metals: Ti(NMe2)4 with NH3 is ten million times too slow, for no known reason, and Fe(CO)4 with H2, which changes spin, 20,000 times too fast. Its 20 activation energies are off by 7 kJ/mol (42%), which missed. In that order CCSD(T), which lacks that Ti case, is off by 6%, 16%, elevenfold, eightfold and 21%. Four more cases have no calculated rate. Nearly all the rates are of silanes and germanes, and none is of Mo, W, Ru, Rh or Ir, nor of an exchange between centres, a silylation, an addition to an oxo or a transfer of O.", "In 47 random cases with a rate, most of them small, a separate search from other random starts gave one over ten times higher in 1 (2%), by 300,000 times, and over ten times lower in 2.", "DFT refines only the potential's lowest saddle for a stage, unless that fails. "], "molecules": {"Ir(acac)(cod)": {"spin": "singlet", "reacting_bonds": ["Ir–O 2.06 Å, order 0.44; summed over that group's 2 donor atoms, 0.87"], "charges_e": ["Ir +0.20"], "dipole_D": 1.87, "symmetry_number": 2}, "SiH4": {"spin": "singlet", "reacting_bonds": ["H–Si 1.48 Å, order 0.96"], "dipole_D": 0.0, "symmetry_number": 12}, "Ir(SiH3)(cod)": {"spin": "singlet", "reacting_bonds": ["Ir–Si 2.38 Å, order 0.93"], "charges_e": ["Ir +0.15"], "dipole_D": 4.33, "symmetry_number": 1}, "Hacac": {"spin": "singlet", "reacting_bonds": ["H–O 1.01 Å, order 0.86"], "dipole_D": 3.23, "symmetry_number": 1}}, "reaction_enthalpy_at_298_K_kJ_mol": {"ωB97M-V": 166.3, "PW6B95-D3(BJ)": 155.7, "PBE0-D3(BJ)": 147.2, "r²SCAN-D4": 161.9, "range": "19.1 kJ/mol, 12% of their mean size", "signs": "agree"}, "of_which_zero_point_kJ_mol": 4.6, "reaction_entropy_at_298_K_J_mol_K": 66.0, "ωB97M-V_reaction_free_energy_at_1_bar_kJ_mol": {"100 °C": 141.4, "200 °C": 134.3, "300 °C": 127.1, "400 °C": 119.9}, "paths": [{"whole_spin": "singlet", "tries": 96, "path": "The lowest found. A lower one may exist.", "stages": [{"saddle_between": "the reactants' complex and an intermediate that of the reacting bonds has only the old Ir–O and the new Ir–Si, by descents in DFT", "imaginary_mode_cm-1": "99i", "enthalpy_over_the_free_reactants_at_298_K_kJ_mol": {"ωB97M-V": 14.8, "PW6B95-D3(BJ)": 14.8, "PBE0-D3(BJ)": 12.7, "r²SCAN-D4": 14.5, "range": "2.1 kJ/mol, 15% of their mean size", "signs": "agree"}, "of_which_zero_point_kJ_mol": 6.8, "entropy_at_298_K_J_mol_K": -147.3, "parting": ["Ir–O 2.06 Å, order 0.45; summed over that group's 2 donor atoms, 0.80", "H–Si 1.51 Å, order 0.80"], "forming": ["Ir–Si 2.86 Å, order 0.27", "H–O 2.41 Å, order 0.00"], "other_bonds_between_the_two": ["Ir–H 2.08 Å, order 0.14"], "charge_on_the_first_reactants_atoms_e": 0.02, "structure_Å": "Ir 0.00 0.00 0.00; C -4.28 -1.15 0.25; H -4.50 -0.57 1.16; H -5.11 -1.06 -0.46; H -4.18 -2.20 0.56; C -2.96 -0.68 -0.32; O -1.99 -0.70 0.48; C -2.91 -0.29 -1.68; H -3.85 -0.31 -2.23; C -1.76 0.00 -2.42; C -1.88 0.24 -3.91; H -1.46 1.23 -4.15; H -1.28 -0.51 -4.44; H -2.92 0.19 -4.26; O -0.56 0.08 -1.98; C 1.92 0.41 -0.64; H 1.91 0.85 -1.65; C 1.70 -1.02 -0.57; H 1.52 -1.52 -1.53; C 2.34 -1.89 0.51; H 2.60 -2.87 0.09; H 3.28 -1.43 0.84; C 1.37 -2.07 1.69; H 1.91 -2.27 2.63; H 0.73 -2.95 1.50; C 0.44 -0.87 1.85; H -0.51 -1.10 2.34; C 0.86 0.48 1.88; H 0.20 1.17 2.42; C 2.32 0.91 1.81; H 2.95 0.14 2.28; H 2.46 1.82 2.41; C 2.78 1.17 0.36; H 2.69 2.24 0.13; H 3.85 0.92 0.23; Si -0.50 2.81 -0.13; H 0.49 3.17 0.91; H 0.11 2.78 -1.48; H -1.53 3.89 -0.14; H -1.32 1.60 0.23"}, {"saddle_between": "an intermediate that of the reacting bonds has only the old Ir–O and the new Ir–Si and the products' complex, by descents in DFT", "imaginary_mode_cm-1": "152i", "enthalpy_over_the_free_reactants_at_298_K_kJ_mol": {"ωB97M-V": 77.7, "PW6B95-D3(BJ)": 74.7, "PBE0-D3(BJ)": 58.9, "r²SCAN-D4": 53.9, "range": "23.8 kJ/mol, 36% of their mean size", "signs": "agree"}, "of_which_zero_point_kJ_mol": 0.8, "entropy_at_298_K_J_mol_K": -142.3, "parting": ["Ir–O 2.02 Å, order 0.49; summed over that group's 2 donor atoms, 0.58", "H–Si 2.56 Å, order 0.06"], "forming": ["Ir–Si 2.35 Å, order 0.96", "H–O 1.51 Å, order 0.11"], "other_bonds_between_the_two": ["Ir–H 1.58 Å, order 0.76"], "charge_on_the_first_reactants_atoms_e": 0.12, "structure_Å": "Ir 0.00 0.00 0.00; C -4.10 0.88 0.11; H -3.73 1.92 0.06; H -5.00 0.78 -0.50; H -4.33 0.67 1.17; C -2.99 -0.04 -0.33; O -1.97 -0.04 0.47; C -3.16 -0.80 -1.48; H -4.10 -0.63 -2.00; C -2.33 -1.82 -2.07; C -2.89 -2.49 -3.31; H -2.63 -1.86 -4.18; H -2.42 -3.47 -3.45; H -3.98 -2.59 -3.28; O -1.21 -2.20 -1.69; C 0.24 -1.88 1.31; H -0.79 -2.25 1.34; C 0.56 -0.80 2.11; H -0.25 -0.38 2.72; C 1.97 -0.36 2.43; H 2.00 0.02 3.46; H 2.64 -1.23 2.41; C 2.49 0.75 1.48; H 3.59 0.80 1.51; H 2.13 1.72 1.85; C 2.02 0.60 0.04; H 2.17 1.51 -0.56; C 1.92 -0.62 -0.68; H 1.97 -0.53 -1.77; C 2.36 -1.97 -0.13; H 3.22 -1.83 0.54; H 2.73 -2.58 -0.97; C 1.23 -2.75 0.58; H 0.66 -3.32 -0.18; H 1.66 -3.49 1.27; Si -0.38 1.25 -1.96; H -1.48 2.25 -1.83; H 0.82 2.04 -2.39; H -0.72 0.43 -3.16; H -0.34 -1.14 -1.04"}], "lowest_complexes_found": [{"what": "an intermediate that of the reacting bonds has only the old Ir–O and the new Ir–Si", "enthalpy_over_the_free_reactants_at_298_K_kJ_mol": {"ωB97M-V": -37.3, "PW6B95-D3(BJ)": -23.9, "PBE0-D3(BJ)": -31.9, "r²SCAN-D4": -34.8, "range": "13.4 kJ/mol, 42% of their mean size", "signs": "agree"}, "entropy_at_298_K_J_mol_K": -148.5, "parting": ["Ir–O 2.07 Å, order 0.43; summed over that group's 2 donor atoms, 0.77", "H–Si 2.40 Å, order 0.13"], "forming": ["Ir–Si 2.35 Å, order 0.97", "H–O 2.60 Å, order 0.00"], "other_bonds_between_the_two": ["Ir–H 1.61 Å, order 0.82"], "charge_on_the_first_reactants_atoms_e": 0.17}]}], "rates": {"°C": [100, 200, 300, 400], "log10_rate_constant_cm3_per_molecule_and_s": {"ωB97M-V": [-29.4, -24.4, -21.2, -19.5], "PW6B95-D3(BJ)": [-27.9, -23.2, -20.6, -19.2], "PBE0-D3(BJ)": [-26.7, -22.3, -19.5, -18.1], "r²SCAN-D4": [-28.8, -23.9, -20.7, -18.5], "range": [2.7, 2.1, 1.7, 1.4]}, "ωB97M-V_log10_chance_per_collision": [-20.0, -15.0, -11.9, -10.3], "ωB97M-V_limited_at_300_°C_by": "the products' parting, so this is only a ceiling, and the need to line up can make the real rate far lower", "ωB97M-V_tunnelling_factor_at_the_highest_saddle": [1.0, 1.0, 1.0, 1.0]}, "run_times": ["search over shapes, conformers and spins, with the learned potential OrbMol-v2, 2 runs (25 to 35 atoms): 69 to 185 s each on 16 vCPUs (AMD EPYC, Intel Xeon).", "ωB97X-D3(BJ) relaxations and vibrations, and single points in four functionals, in PySCF (35 atoms): 6,619 s on 16 vCPUs (AMD EPYC).", "search over shapes, conformers and spins, with the learned potential OrbMol-v2, 2 runs (5 to 15 atoms): 13 to 67 s each on 4 vCPUs (AMD EPYC, Intel Xeon).", "ωB97X-D3(BJ) relaxations and vibrations, and single points in four functionals, in PySCF (5 atoms): 24 s on 4 vCPUs (AMD EPYC).", "ωB97X-D3(BJ) relaxations and vibrations, and single points in four functionals, in PySCF, 2 runs (15 to 25 atoms): 399 to 3,334 s each on 8 vCPUs (AMD EPYC).", "search for a reaction's path, with the learned potential OrbMol-v2 (40 atoms): 2,792 s on 16 vCPUs (AMD EPYC).", "ωB97X-D3(BJ) saddle search and vibrations, and single points in four functionals, in PySCF, 2 runs (40 atoms): 10,664 to 15,566 s each on 32 vCPUs (AMD EPYC, Intel Xeon).", "ωB97X-D3(BJ) relaxation of a complex, its vibrations, and single points in four functionals, in PySCF (40 atoms): 6,595 s on 32 vCPUs (AMD EPYC)."]}